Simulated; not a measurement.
{"formula": "Ba3Ag4Al7", "space_group": "C2/m", "property": "plasma frequency and Fermi velocity", "method": {"name": "r²SCAN", "program": "The DFT code and BoltzTraP2 26.3.1", "known_error": "In our tests on 28 metals, its plasma frequencies missed the measured ones by 13% in the median and were mostly too high, most of all in the magnets Fe and FeSn, at 1.7 and 2.6 times the measured."}, "notes": ["BoltzTraP2 interpolated the bands from 9166 irreducible k-points. The sums over the Fermi surface are at 300 K, without spin–orbit coupling. The plasma frequency is Drude's, unscreened. All electrons are taken to have one mean free path λ, which isn't calculated. Correlations that make electrons heavier are left out."], "caution": "The crystal's structure or ground state is in some doubt; see the notes after the results.", "structure": {"cell": {"a": 17.414, "b": 4.439, "c": 10.864, "beta": 124.62}, "sites": [["Ba", "2a", 0, 0, 0], ["Ba", "4i", 0.2914, 0, 0.3302], ["Ag", "4i", 0.1217, 0, 0.8295], ["Ag", "4i", 0.3721, 0, 0.7187], ["Al", "2c", 0, 0, 0.5], ["Al", "4i", 0.088, 0, 0.3691], ["Al", "4i", 0.3074, 0, 0.9972], ["Al", "4i", 0.5231, 0, 0.709]], "relaxed_in": "r²SCAN", "starting_structure": "a guess, made by putting other elements into a known structure and scaling its cell"}, "values": {"plasma_frequency_eV": 3.03, "rms_fermi_velocity_1e5_m_per_s": 4.69, "resistivity_times_mean_free_path_1e-16_ohm_m2": 27.1, "lowest_plasma_frequency_eV": 2.12, "highest_plasma_frequency_eV": 4.02, "resistivity_times_mean_free_path_along_best_axis_1e-16_ohm_m2": 17.5, "resistivity_times_mean_free_path_along_worst_axis_1e-16_ohm_m2": 46.9}, "ground_state": {"method": "r²SCAN", "program": "dft", "energy_above_hull_meV_per_atom": 96, "magnetic_order": "none"}, "notes_on_the_results": {"notes": ["The plasma frequency is 4.02 eV along b, 2.64 at 7° from [10−1] and 2.12 at 24° from [101], with a root mean square of 3.03. On their own k-mesh, these sums have 0.40 states per eV and atom at the Fermi level.", "The resistivity times λ is 17.5 × 10⁻¹⁶ Ω m² along b, 31.1 at 6° from [10−1] and 46.9 at 25° from [101], with a harmonic mean of 27.1.", "The remaining notes are on the crystal's structure and ground state.", "The crystal's relaxation moved far from the starting structure.", "Started from a learned potential's guess instead, DFT relaxes the crystal into another form, with space group C2/m and 24.36 Å³ per atom, which is 10 meV per atom lower, and which the energy above the hull doesn't count."]}, "run_times": {"this_property": ["r²SCAN single point with band energies, 19 runs (14 atoms, 135 k-points): from 12 s (bands at 69 k-points) to 54 s (bands at 1,310 k-points) on 16 vCPUs (AMD EPYC), summing to 12 min.", "BoltzTraP2, band interpolation and Boltzmann transport, 4 runs (14 atoms, 6 bands): from 3 s (69 irreducible k-points) to 9 s (1,231 irreducible k-points) on 4 vCPUs (AMD EPYC), summing to 19 s.", "BoltzTraP2, band interpolation and Boltzmann transport, 2 runs (14 atoms, 6 bands): 20 s (3,333 irreducible k-points) and 4.9 min (9,166 irreducible k-points) on 32 vCPUs (AMD EPYC).", "Together these used 6.0 vCPU-hours."]}}